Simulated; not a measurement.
{"material": "P4₂/mmc PtS(101) on R-3m CdCN₂(01-12)", "family": "junctions of semiconductors and insulators", "design": {"substrate": "CdCN2", "film": "PtS", "fit": 1}, "method": "One abrupt interface between two stoichiometric slabs in vacuum, at 0 K, with the film strained to the substrate. Indices are on the axes of each space group's standard setting. Each crystal was relaxed beforehand in r²SCAN+rVV10 in VASP. The learned potential PET-MAD ranked its faces and endings, and with D3 chose the arrangement, and but for magnetic metals and some other magnets set the film's thinning and inner displacements and each slab's far face, which DFT holds as they are. r²SCAN+rVV10 in our DFT code (PAW, 480 eV, dipole correction) relaxed up to 6 Å on each side of the interface, and the same atoms of each slab alone, for up to three pairs of endings. The values are those of the pair with the highest work of separation less the cost of its two cuts, which is the potential's less what the bare slabs gain in DFT. Band edges are those of the unstrained bulk crystals in HSE06, plus any spin–orbit shift from r²SCAN in VASP, lined up by the atoms' potentials in each slab's middle, and followed to the interface along any field there.", "check_against_measurements": {"summary": "The valence offsets were compared with published measurements on 103 pairs, whatever face was measured, and the conduction offsets on 40, many of them derived from measured gaps. They were 0.91 and 0.93 eV off (root mean square). Half of the valence offsets were within 0.38 eV, but 19 missed by over 1 eV, and the worst by 3.9 eV. Sorted afterwards, those with a face that is said to be made neutral by a partly filled plane, or with a warning of a field, did no better than predicting no change, and those with a gap of over 6 eV were about 1.2 eV off. The work and the dipole are unchecked. About a fifth of the library was added after this comparison: most of its magnets, ordered alloys and semimetals, every crystal of over 24 atoms, and those with Pr, Nd or a noble gas.", "properties": {"valence offset": {"bar": "missed, with a mean error in a change of 0.92 eV, against a bar of 0.35 and 1.76 for predicting no change", "least_change_taken_as_resolved": "0.95 eV"}, "conduction offset": {"bar": "missed, with a mean error in a change of 0.70 eV, against a bar of 0.35 and 1.42 for predicting no change", "least_change_taken_as_resolved": "0.95 eV"}}}, "known_limit": "Our DFT code often warns that a k-mesh, which is shifted off Γ, lacks the crystal's symmetry. For 107 bulk crystals with that warning, the HSE06 gaps were within 0.1 eV of VASP's. Its effect on the slabs is untested.", "warnings": ["Nothing tests how far the two crystals would react in time, or whether this interface could be grown. Other faces, endings or oxygen contents can give very different values."], "caution": "Some of these results are doubtful; see the notes after them.", "substrate": {"formula": "CdCN2", "space_group": "R-3m", "lattice_lengths_A": [3.533, 3.533, 14.586], "face": "(01-12)", "cells_in_the_ending": 1, "outer_planes_before_relaxing": "N, CdC at 0.5 Å, N at 1.0 Å, N at 2.8 Å", "on_the_relaxed_bare_face": "each element's outermost atom lies at a depth of 0.0 Å for N, 0.3 Å for C and 0.4 Å for Cd", "hse06_gap_eV": 3.6, "r2scan_rvv10_gap_without_spin_orbit_coupling_eV": 2.73, "spin_orbit_coupling_included": true, "bare_ionisation_energy_eV": 5.71, "bare_electron_affinity_eV": 2.11}, "film": {"formula": "PtS", "space_group": "P4_2/mmc", "lattice_lengths_A": [3.476, 3.476, 6.121], "face": "(101)", "cells_in_the_ending": 1, "outer_planes_before_relaxing": "S, Pt₂ at 0.8 Å, S at 1.5 Å", "on_the_relaxed_bare_face": "each element's outermost atom lies at a depth of 0.0 Å for S and 0.8 Å for Pt", "note": "The lattice lengths are the unstrained crystal's, and the bare levels the strained film's.", "hse06_gap_eV": 1.57, "r2scan_rvv10_gap_without_spin_orbit_coupling_eV": 0.8, "spin_orbit_coupling_included": true, "bare_ionisation_energy_eV": 6.04, "bare_electron_affinity_eV": 4.47}, "fit": "3 cells of PtS(101) on 4 of CdCN₂(01-12), with [10-1] along [2-1-10], in 74.5 Å² and 208 atoms; the film is strained by +1.1% and +0.4% in the plane and −0.7% along its normal", "values": {"valence_offset_eV": 0.88, "conduction_offset_eV": -1.15, "work_of_separation_J_per_m2": 0.84, "shortest_distance_across_A": 2.21, "interface_dipole_eV": 1.21, "alignment": "straddling (type I), with the lower conduction edge in PtS and the higher valence edge in PtS"}, "standard_errors": {}, "definitions": {"valence_offset_eV": "The film's valence edge less the substrate's.", "conduction_offset_eV": "The film's conduction edge less the substrate's.", "work_of_separation_J_per_m2": "The energy to part the interface into two relaxed slabs, with the film still strained.", "shortest_distance_across_A": "The shortest distance between an atom of the substrate and one of the film.", "interface_dipole_eV": "How far joining raises the film's levels against the substrate's, from where a common vacuum level puts them."}, "search": ["the learned potential PET-MAD, with D3's dispersion, relaxed 32 placings, and has a work of separation of 0.92 J/m² for this one", "CdCN₂ ends, before relaxing and in one cell of its face, in N, CdC at 0.5 Å, N at 1.0 Å, N at 2.8 Å", "PtS ends, before relaxing and in one cell of its face, in S, Pt₂ at 0.8 Å, S at 1.5 Å"], "other_endings": [], "bonding": "shortest distance across 2.21 Å (Pt–N, the film's atom first); contacts within 1.17 times their covalent radii and 0.7 Å of both atoms' shortest: Pt–N 4.0 per nm² at 2.21–2.22 Å, S–Cd 2.7 per nm² at 2.59–2.67 Å, Pt–Cd 1.3 per nm² at 3.14 Å", "structure": {"cell_A": [[7.066, 0.0, 0.0], [0.0, 10.545, 0.0], [0.0, 0.0, 56.0]], "symbols": "N Cd C N N Cd C N N Cd C N N Cd C N N Cd C N N Cd C N N Cd C N N Cd C N N Cd C N N Cd C N N Cd C N N Cd C N N Cd C N N Cd C N N Cd C N N Cd C N N Cd C N N Cd C N N Cd C N N Cd C N N Cd C N N Cd C N N Cd C N N Cd C N N Cd C N N Cd C N N Cd C N N Cd C N S Pt Pt S S Pt Pt S S Pt Pt S S Pt Pt S S Pt Pt S S Pt Pt S S Pt Pt S S Pt Pt S S Pt Pt S S Pt Pt S S Pt Pt S S Pt Pt S S Pt Pt S S Pt Pt S S Pt Pt S S Pt Pt S S Pt Pt S S Pt Pt S S Pt Pt S S Pt Pt S S Pt Pt S S Pt Pt S S Pt Pt S S Pt Pt S", "substrate_atoms": 112, "positions_from_the_learned_potential_A": [[1.77, 1.88, 7.06], [0.0, 3.27, 7.46], [1.77, 0.7, 7.37], [1.77, 4.78, 7.71], [3.53, 3.13, 9.81], [1.77, 4.62, 10.15], [7.07, 1.98, 10.22], [0.0, 0.82, 10.62], [1.77, 4.31, 12.51], [0.0, 0.54, 12.98], [1.77, 3.17, 12.98], [1.77, 2.04, 13.46], [3.53, 0.22, 15.33], [1.77, 1.72, 15.8], [0.0, 4.36, 15.8], [0.0, 3.22, 16.28], [1.77, 1.4, 18.15], [0.0, 2.91, 18.63], [1.77, 0.27, 18.63], [1.77, 4.41, 19.1], [3.53, 2.66, 21.02], [1.77, 4.13, 21.35], [0.05, 1.49, 21.41], [0.07, 0.33, 21.8], [1.3, 3.77, 25.22], [7.0, 0.06, 24.16], [1.35, 2.55, 25.23], [1.43, 1.31, 25.25], [1.77, 7.15, 7.06], [0.0, 8.54, 7.46], [1.77, 5.98, 7.37], [1.77, 10.06, 7.71], [3.53, 8.4, 9.81], [1.77, 9.89, 10.15], [7.07, 7.25, 10.22], [0.0, 6.09, 10.62], [1.77, 9.58, 12.51], [0.0, 5.81, 12.98], [1.77, 8.45, 12.98], [1.77, 7.31, 13.46], [3.53, 5.49, 15.33], [1.77, 6.99, 15.8], [0.0, 9.63, 15.8], [0.0, 8.5, 16.28], [1.77, 6.68, 18.15], [0.0, 8.18, 18.63], [1.77, 5.54, 18.63], [1.77, 9.68, 19.1], [3.52, 7.83, 21.02], [1.76, 9.34, 21.44], [0.08, 6.73, 21.47], [0.14, 5.6, 21.96], [1.77, 9.09, 23.89], [0.01, 5.41, 24.36], [1.69, 8.05, 24.51], [1.61, 6.97, 25.13], [5.3, 1.88, 7.06], [3.54, 3.27, 7.46], [5.3, 0.7, 7.37], [5.3, 4.78, 7.71], [7.06, 3.13, 9.81], [5.3, 4.62, 10.15], [3.53, 1.98, 10.22], [3.53, 0.82, 10.62], [5.3, 4.31, 12.51], [3.53, 0.54, 12.98], [5.3, 3.17, 12.98], [5.3, 2.04, 13.46], [7.07, 0.22, 15.33], [5.3, 1.72, 15.8], [3.53, 4.36, 15.8], [3.53, 3.22, 16.28], [5.3, 1.4, 18.15], [3.53, 2.91, 18.63], [5.3, 0.27, 18.63], [5.3, 4.41, 19.1], [0.03, 2.65, 21.01], [5.31, 4.2, 21.44], [3.47, 1.5, 21.45], [3.43, 0.35, 21.87], [5.35, 4.0, 23.7], [3.55, 0.11, 24.2], [5.35, 2.78, 23.94], [5.34, 1.59, 24.11], [5.3, 7.15, 7.06], [3.54, 8.54, 7.46], [5.3, 5.98, 7.37], [5.3, 10.06, 7.71], [7.06, 8.4, 9.81], [5.3, 9.89, 10.15], [3.53, 7.25, 10.22], [3.53, 6.09, 10.62], [5.3, 9.58, 12.51], [3.53, 5.81, 12.98], [5.3, 8.45, 12.98], [5.3, 7.31, 13.46], [7.07, 5.49, 15.33], [5.3, 6.99, 15.8], [3.53, 9.63, 15.8], [3.53, 8.5, 16.28], [5.3, 6.68, 18.15], [3.53, 8.18, 18.63], [5.3, 5.54, 18.63], [5.3, 9.68, 19.1], [7.06, 7.86, 20.99], [5.29, 9.42, 21.39], [3.43, 6.73, 21.56], [3.35, 5.62, 22.09], [5.3, 9.24, 23.7], [3.65, 5.48, 24.4], [5.37, 8.03, 23.94], [5.41, 6.84, 24.13], [1.62, 0.61, 48.94], [0.31, 2.36, 48.18], [3.74, 0.61, 48.17], [6.0, 0.61, 47.55], [3.32, 0.6, 45.96], [1.99, 2.35, 45.27], [5.53, 0.6, 45.27], [0.65, 0.6, 44.53], [5.06, 0.59, 43.01], [3.73, 2.34, 42.27], [0.19, 0.59, 42.27], [2.39, 0.59, 41.54], [6.78, 0.59, 40.0], [5.45, 2.34, 39.27], [1.92, 0.59, 39.27], [4.12, 0.59, 38.53], [1.44, 0.59, 37.0], [0.11, 2.34, 36.27], [3.64, 0.59, 36.27], [5.84, 0.59, 35.53], [3.16, 0.59, 34.0], [1.83, 2.34, 33.27], [5.36, 0.59, 33.27], [0.5, 0.59, 32.53], [4.89, 0.6, 31.0], [3.54, 2.35, 30.27], [0.02, 0.61, 30.27], [2.22, 0.57, 29.54], [6.64, 0.64, 28.01], [5.28, 2.35, 27.34], [1.79, 0.72, 27.32], [3.96, 0.54, 26.7], [1.62, 4.12, 48.94], [0.31, 5.88, 48.18], [3.74, 4.12, 48.17], [6.0, 4.12, 47.55], [3.32, 4.11, 45.96], [1.99, 5.87, 45.27], [5.53, 4.11, 45.27], [0.65, 4.11, 44.53], [5.06, 4.1, 43.01], [3.73, 5.86, 42.27], [0.19, 4.11, 42.27], [2.39, 4.1, 41.54], [6.78, 4.1, 40.0], [5.45, 5.86, 39.27], [1.92, 4.11, 39.27], [4.12, 4.1, 38.53], [1.44, 4.1, 37.0], [0.11, 5.86, 36.27], [3.64, 4.11, 36.27], [5.84, 4.1, 35.53], [3.16, 4.1, 34.0], [1.83, 5.86, 33.27], [5.36, 4.11, 33.27], [0.5, 4.1, 32.53], [4.88, 4.1, 31.01], [3.57, 5.87, 30.27], [0.02, 4.09, 30.28], [2.22, 4.13, 29.55], [6.64, 4.07, 28.03], [5.32, 5.86, 27.45], [1.78, 4.09, 27.33], [3.95, 4.17, 26.65], [1.62, 7.64, 48.94], [0.31, 9.39, 48.18], [3.74, 7.64, 48.17], [6.0, 7.64, 47.55], [3.32, 7.63, 45.96], [1.99, 9.38, 45.27], [5.53, 7.63, 45.27], [0.65, 7.63, 44.53], [5.06, 7.62, 43.01], [3.73, 9.37, 42.27], [0.19, 7.62, 42.27], [2.39, 7.62, 41.54], [6.78, 7.62, 40.0], [5.45, 9.37, 39.27], [1.92, 7.62, 39.27], [4.12, 7.62, 38.53], [1.44, 7.62, 37.0], [0.11, 9.37, 36.27], [3.64, 7.62, 36.27], [5.84, 7.62, 35.53], [3.16, 7.62, 34.0], [1.83, 9.37, 33.27], [5.36, 7.62, 33.27], [0.5, 7.62, 32.53], [4.92, 7.62, 30.99], [3.58, 9.37, 30.25], [0.06, 7.62, 30.25], [2.25, 7.63, 29.5], [6.71, 7.6, 27.99], [5.33, 9.37, 27.44], [1.86, 7.46, 27.26], [4.04, 7.62, 26.69]], "relaxed_positions_A": [[1.77, 1.88, 7.06], [0.0, 3.27, 7.46], [1.77, 0.7, 7.37], [1.77, 4.78, 7.71], [3.53, 3.13, 9.81], [1.77, 4.62, 10.15], [7.07, 1.98, 10.22], [0.0, 0.82, 10.62], [1.77, 4.31, 12.51], [0.0, 0.54, 12.98], [1.77, 3.17, 12.98], [1.77, 2.04, 13.46], [3.53, 0.22, 15.33], [1.77, 1.72, 15.8], [0.0, 4.36, 15.8], [0.0, 3.22, 16.28], [1.77, 1.4, 18.15], [0.0, 2.91, 18.63], [1.77, 0.27, 18.63], [1.77, 4.41, 19.1], [3.51, 2.64, 21.02], [1.74, 4.12, 21.37], [0.05, 1.47, 21.4], [0.07, 0.32, 21.82], [1.37, 3.75, 25.16], [6.98, 0.06, 24.19], [1.4, 2.53, 25.18], [1.49, 1.29, 25.2], [1.77, 7.15, 7.06], [0.0, 8.54, 7.46], [1.77, 5.98, 7.37], [1.77, 10.06, 7.71], [3.53, 8.4, 9.81], [1.77, 9.89, 10.15], [7.07, 7.25, 10.22], [0.0, 6.09, 10.62], [1.77, 9.58, 12.51], [0.0, 5.81, 12.98], [1.77, 8.45, 12.98], [1.77, 7.31, 13.46], [3.53, 5.49, 15.33], [1.77, 6.99, 15.8], [0.0, 9.63, 15.8], [0.0, 8.5, 16.28], [1.77, 6.68, 18.15], [0.0, 8.18, 18.63], [1.77, 5.54, 18.63], [1.77, 9.68, 19.1], [3.52, 7.82, 20.99], [1.74, 9.31, 21.44], [0.06, 6.72, 21.43], [0.12, 5.59, 21.89], [1.73, 9.02, 23.86], [-0.15, 5.41, 24.68], [1.66, 7.98, 24.48], [1.61, 6.91, 25.13], [5.3, 1.88, 7.06], [3.54, 3.27, 7.46], [5.3, 0.7, 7.37], [5.3, 4.78, 7.71], [7.06, 3.13, 9.81], [5.3, 4.62, 10.15], [3.53, 1.98, 10.22], [3.53, 0.82, 10.62], [5.3, 4.31, 12.51], [3.53, 0.54, 12.98], [5.3, 3.17, 12.98], [5.3, 2.04, 13.46], [7.07, 0.22, 15.33], [5.3, 1.72, 15.8], [3.53, 4.36, 15.8], [3.53, 3.22, 16.28], [5.3, 1.4, 18.15], [3.53, 2.91, 18.63], [5.3, 0.27, 18.63], [5.3, 4.41, 19.1], [0.03, 2.63, 20.98], [5.32, 4.22, 21.46], [3.46, 1.49, 21.44], [3.41, 0.34, 21.86], [5.35, 4.0, 23.71], [3.52, 0.11, 24.19], [5.34, 2.77, 23.9], [5.32, 1.58, 24.05], [5.3, 7.15, 7.06], [3.54, 8.54, 7.46], [5.3, 5.98, 7.37], [5.3, 10.06, 7.71], [7.06, 8.4, 9.81], [5.3, 9.89, 10.15], [3.53, 7.25, 10.22], [3.53, 6.09, 10.62], [5.3, 9.58, 12.51], [3.53, 5.81, 12.98], [5.3, 8.45, 12.98], [5.3, 7.31, 13.46], [7.07, 5.49, 15.33], [5.3, 6.99, 15.8], [3.53, 9.63, 15.8], [3.53, 8.5, 16.28], [5.3, 6.68, 18.15], [3.53, 8.18, 18.63], [5.3, 5.54, 18.63], [5.3, 9.68, 19.1], [7.05, 7.87, 20.97], [5.29, 9.42, 21.4], [3.42, 6.71, 21.51], [3.34, 5.6, 22.03], [5.28, 9.24, 23.7], [3.56, 5.44, 24.36], [5.33, 8.01, 23.88], [5.35, 6.82, 23.98], [1.71, 0.57, 48.95], [0.4, 2.32, 48.19], [3.83, 0.57, 48.17], [6.09, 0.57, 47.56], [3.42, 0.56, 45.97], [2.08, 2.31, 45.28], [5.62, 0.56, 45.28], [0.75, 0.56, 44.54], [5.15, 0.55, 43.02], [3.82, 2.3, 42.28], [0.29, 0.55, 42.28], [2.48, 0.55, 41.55], [6.87, 0.55, 40.01], [5.54, 2.3, 39.28], [2.01, 0.55, 39.28], [4.21, 0.55, 38.54], [1.53, 0.55, 37.01], [0.2, 2.3, 36.28], [3.73, 0.55, 36.28], [5.93, 0.55, 35.54], [3.26, 0.55, 34.01], [1.92, 2.3, 33.28], [5.46, 0.55, 33.27], [0.59, 0.55, 32.54], [5.0, 0.55, 31.0], [3.66, 2.3, 30.24], [0.14, 0.56, 30.28], [2.32, 0.52, 29.51], [6.73, 0.58, 28.02], [5.35, 2.29, 27.38], [1.87, 0.7, 27.31], [4.05, 0.5, 26.69], [1.71, 4.08, 48.95], [0.4, 5.84, 48.19], [3.83, 4.08, 48.17], [6.09, 4.08, 47.56], [3.42, 4.07, 45.97], [2.08, 5.83, 45.28], [5.62, 4.07, 45.28], [0.75, 4.07, 44.54], [5.15, 4.06, 43.02], [3.82, 5.82, 42.28], [0.29, 4.07, 42.28], [2.48, 4.06, 41.55], [6.87, 4.06, 40.01], [5.54, 5.82, 39.28], [2.01, 4.07, 39.28], [4.21, 4.06, 38.54], [1.53, 4.06, 37.01], [0.2, 5.82, 36.28], [3.73, 4.07, 36.28], [5.93, 4.06, 35.54], [3.26, 4.06, 34.01], [1.92, 5.82, 33.28], [5.46, 4.07, 33.27], [0.59, 4.06, 32.54], [4.99, 4.05, 31.0], [3.68, 5.82, 30.23], [0.14, 4.05, 30.28], [2.32, 4.08, 29.52], [6.73, 4.01, 28.03], [5.4, 5.8, 27.41], [1.87, 4.0, 27.31], [4.04, 4.09, 26.61], [1.71, 7.6, 48.95], [0.4, 9.35, 48.19], [3.83, 7.6, 48.17], [6.09, 7.6, 47.56], [3.42, 7.59, 45.97], [2.08, 9.34, 45.28], [5.62, 7.59, 45.28], [0.75, 7.59, 44.54], [5.15, 7.58, 43.02], [3.82, 9.33, 42.28], [0.29, 7.58, 42.28], [2.48, 7.58, 41.55], [6.87, 7.58, 40.01], [5.54, 9.33, 39.28], [2.01, 7.58, 39.28], [4.21, 7.58, 38.54], [1.53, 7.58, 37.01], [0.2, 9.33, 36.28], [3.73, 7.58, 36.28], [5.93, 7.58, 35.54], [3.26, 7.58, 34.01], [1.92, 9.33, 33.28], [5.46, 7.58, 33.27], [0.59, 7.58, 32.54], [5.02, 7.57, 30.99], [3.69, 9.33, 30.22], [0.17, 7.56, 30.25], [2.35, 7.58, 29.48], [6.79, 7.54, 27.99], [5.39, 9.31, 27.46], [1.94, 7.4, 27.25], [4.11, 7.56, 26.64]], "largest_force_eV_per_A": 0.145}, "notes_on_the_results": {"warnings": ["The joined cell has rearranged, moving an atom of N in CdCN₂ by 1.4 Å, and another search could end elsewhere."]}, "run_times": ["structure search with the learned potential PET-MAD and D3 (208 atoms): 570 s on 16 vCPUs (AMD EPYC).", "r²SCAN+rVV10 potentials and edges of a bulk crystal in our DFT code, 2 runs (4 atoms): 4 to 8 s each on 16 vCPUs (AMD EPYC, Intel Xeon).", "HSE06 band edges of a bulk crystal in our DFT code, 2 runs (4 atoms): 6 to 8 s each on 16 vCPUs (AMD EPYC, Intel Xeon).", "r²SCAN+rVV10 relaxation of a slab in our DFT code, 3 runs (96 to 208 atoms): 84 to 1,532 s each on 16 vCPUs (Intel Xeon).", "r²SCAN+rVV10 single point of a slab in our DFT code, 3 runs (96 to 208 atoms): 42 to 287 s each on 16 vCPUs (Intel Xeon)."]}